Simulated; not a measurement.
{"material": "P2₁/c La₂SiO₅(010) on P2₁/c HfO₂(11-1)", "family": "junctions of semiconductors and insulators", "design": {"substrate": "HfO2", "film": "La2SiO5", "fit": 1}, "method": "One abrupt interface between two stoichiometric slabs in vacuum, at 0 K, with the film strained to the substrate. Indices are on the axes of each space group's standard setting. Each crystal was relaxed beforehand in r²SCAN+rVV10 in VASP. The learned potential PET-MAD ranked its faces and endings, and with D3 chose the arrangement, and but for magnetic metals and some other magnets set the film's thinning and inner displacements and each slab's far face, which DFT holds as they are. r²SCAN+rVV10 in our DFT code (PAW, 480 eV, dipole correction) relaxed up to 6 Å on each side of the interface, and the same atoms of each slab alone, for up to three pairs of endings. The values are those of the pair with the highest work of separation less the cost of its two cuts, which is the potential's less what the bare slabs gain in DFT. Band edges are those of the unstrained bulk crystals in HSE06, plus any spin–orbit shift from r²SCAN in VASP, lined up by the atoms' potentials in each slab's middle, and followed to the interface along any field there.", "check_against_measurements": {"summary": "The valence offsets were compared with published measurements on 103 pairs, whatever face was measured, and the conduction offsets on 40, many of them derived from measured gaps. They were 0.91 and 0.93 eV off (root mean square). Half of the valence offsets were within 0.38 eV, but 19 missed by over 1 eV, and the worst by 3.9 eV. Sorted afterwards, those with a face that is said to be made neutral by a partly filled plane, or with a warning of a field, did no better than predicting no change, and those with a gap of over 6 eV were about 1.2 eV off. The work and the dipole are unchecked. About a fifth of the library was added after this comparison: most of its magnets, ordered alloys and semimetals, every crystal of over 24 atoms, and those with Pr, Nd or a noble gas.", "properties": {"valence offset": {"bar": "missed, with a mean error in a change of 0.92 eV, against a bar of 0.35 and 1.76 for predicting no change", "least_change_taken_as_resolved": "0.95 eV"}, "conduction offset": {"bar": "missed, with a mean error in a change of 0.70 eV, against a bar of 0.35 and 1.42 for predicting no change", "least_change_taken_as_resolved": "0.95 eV"}}}, "warnings": ["Only those faces of La₂SiO₅ that have small cells were tried, so it may have one of lower energy.", "Nothing tests how far the two crystals would react in time, or whether this interface could be grown. Other faces, endings or oxygen contents can give very different values."], "caution": "Some of these results are doubtful; see the notes after them.", "substrate": {"formula": "HfO2", "space_group": "P2_1/c", "lattice_lengths_A": [5.093, 5.17, 5.267], "face": "(11-1)", "cells_in_the_ending": 1, "outer_planes_before_relaxing": "O, O₂ at 0.5 Å, Hf₂O at 1.0 Å, Hf₂O at 1.4 Å", "on_the_relaxed_bare_face": "each element's outermost atom lies at a depth of 0.0 Å for O and 0.9 Å for Hf", "hse06_gap_eV": 5.67, "r2scan_rvv10_gap_without_spin_orbit_coupling_eV": 4.57, "spin_orbit_coupling_included": true, "bare_ionisation_energy_eV": 7.94, "bare_electron_affinity_eV": 2.28}, "film": {"formula": "La2SiO5", "space_group": "P2_1/c", "lattice_lengths_A": [9.279, 7.502, 7.012], "face": "(010)", "cells_in_the_ending": 1, "outer_planes_before_relaxing": "O, La₂O₂ at 0.8 Å, SiO at 1.3 Å, O at 1.6 Å", "on_the_relaxed_bare_face": "each element's outermost atom lies at a depth of 0.0 Å for O, 0.9 Å for La and 1.1 Å for Si", "note": "The lattice lengths are the unstrained crystal's, and the bare levels the strained film's.", "hse06_gap_eV": 6.24, "r2scan_rvv10_gap_without_spin_orbit_coupling_eV": 5.07, "spin_orbit_coupling_included": true, "bare_ionisation_energy_eV": 6.82, "bare_electron_affinity_eV": 0.58}, "fit": "2 cells of La₂SiO₅(010) on 3 of HfO₂(11-1), with [001] along [1-10], in 130.8 Å² and 376 atoms; the film is strained by +4.6% and +1.4% in the plane and −4.7% along its normal", "values": {"valence_offset_eV": -0.16, "conduction_offset_eV": 0.41, "work_of_separation_J_per_m2": 1.13, "shortest_distance_across_A": 1.96, "interface_dipole_eV": -1.29, "alignment": "straddling (type I), with the lower conduction edge in HfO₂ and the higher valence edge in HfO₂"}, "standard_errors": {}, "definitions": {"valence_offset_eV": "The film's valence edge less the substrate's.", "conduction_offset_eV": "The film's conduction edge less the substrate's.", "work_of_separation_J_per_m2": "The energy to part the interface into two relaxed slabs, with the film still strained.", "shortest_distance_across_A": "The shortest distance between an atom of the substrate and one of the film.", "interface_dipole_eV": "How far joining raises the film's levels against the substrate's, from where a common vacuum level puts them."}, "search": ["the learned potential PET-MAD, with D3's dispersion, relaxed 32 placings, and has a work of separation of 1.20 J/m² for this one", "HfO₂ ends, before relaxing and in one cell of its face, in O, O₂ at 0.5 Å, Hf₂O at 1.0 Å, Hf₂O at 1.4 Å", "La₂SiO₅ ends, before relaxing and in one cell of its face, in O, La₂O₂ at 0.8 Å, SiO at 1.3 Å, O at 1.6 Å"], "other_endings": [], "bonding": "shortest distance across 1.96 Å (O–Hf, the film's atom first); contacts within 1.17 times their covalent radii and 0.7 Å of both atoms' shortest: O–Hf 3.1 per nm² at 1.96–2.52 Å, La–O 6.1 per nm² at 2.33–3.09 Å", "structure": {"cell_A": [[3.217, 6.506, 0.0], [-16.887, 6.506, 0.0], [0.0, 0.0, 50.4]], "symbols": "O O O Hf O Hf Hf O Hf O O O O O O Hf O Hf Hf O Hf O O O O O O Hf O Hf Hf O Hf O O O O O O Hf O Hf Hf O Hf O O O O O O Hf O Hf Hf O Hf O O O O O O Hf O Hf Hf O Hf O O O O O O Hf O Hf Hf O Hf O O O O O O Hf O Hf Hf O Hf O O O O O O Hf O Hf Hf O Hf O O O O O O Hf O Hf Hf O Hf O O O O O O Hf O Hf Hf O Hf O O O O O O Hf O Hf Hf O Hf O O O O O O Hf O Hf Hf O Hf O O O O O O Hf O Hf Hf O Hf O O O O O O Hf O Hf Hf O Hf O O O O O O Hf O Hf Hf O Hf O O O O O O Hf O Hf Hf O Hf O O O O O O Hf O Hf Hf O Hf O O O O La O O La Si O O O O Si La O O La O O La O O La Si O O O O Si La O O La O O La O O La Si O O O O Si La O O La O O La O O La Si O O O O Si La O O La O O La O O La Si O O O O Si La O O La O O La O O La Si O O O O Si La O O La O O La O O La Si O O O O Si La O O La O O La O O La Si O O O O Si La O O La O O La O O La Si O O O O Si La O O La O O La O O La Si O O O O Si La O O La O", "substrate_atoms": 216, "positions_from_the_learned_potential_A": [[-5.83, 8.64, 6.77], [-8.79, 7.81, 7.22], [-7.32, 4.48, 7.32], [-4.09, 8.76, 7.67], [-4.24, 6.66, 7.72], [-8.94, 5.87, 7.94], [-5.54, 5.16, 8.23], [-10.32, 4.29, 7.88], [-7.2, 8.75, 8.2], [-6.99, 6.61, 8.73], [-5.69, 3.19, 8.93], [-5.27, 8.91, 9.26], [-9.18, 6.13, 9.9], [-5.25, 5.44, 10.29], [-7.45, 8.53, 10.5], [-7.23, 6.36, 10.83], [-7.41, 4.32, 10.98], [-5.47, 3.39, 11.07], [-5.5, 9.27, 11.26], [-3.56, 8.35, 11.37], [-3.76, 6.34, 11.53], [-10.21, 4.17, 11.83], [-5.73, 7.25, 12.04], [-8.52, 6.46, 12.41], [-5.68, 3.81, 13.08], [-5.26, 9.53, 13.45], [-3.99, 6.12, 13.66], [-7.23, 10.44, 13.97], [-7.42, 8.41, 14.11], [-5.49, 7.53, 14.23], [-8.72, 6.86, 14.4], [-6.78, 5.97, 14.52], [-6.98, 3.94, 14.66], [-3.51, 8.26, 14.97], [-8.95, 4.85, 15.18], [-5.04, 4.06, 15.55], [-5.68, 7.92, 16.22], [-8.47, 7.13, 16.59], [-7.21, 3.72, 16.8], [-3.75, 8.04, 17.11], [-3.94, 6.02, 17.25], [-8.7, 5.13, 17.37], [-5.23, 4.46, 17.54], [-6.78, 10.08, 17.66], [-6.98, 8.05, 17.8], [-6.73, 5.87, 18.11], [-8.95, 8.96, 18.32], [-5.04, 8.17, 18.69], [-8.9, 5.53, 19.36], [-5.0, 4.75, 19.73], [-7.21, 7.81, 19.94], [-6.96, 5.63, 20.21], [-7.18, 3.63, 20.35], [-8.71, 9.22, 20.47], [-5.25, 8.59, 20.67], [-3.32, 7.69, 20.82], [-10.22, 5.62, 20.94], [-6.75, 9.97, 21.27], [-5.49, 6.55, 21.49], [-8.23, 5.78, 21.86], [-5.52, 3.2, 22.49], [-5.06, 8.8, 22.83], [-10.43, 5.35, 23.1], [-6.97, 9.72, 23.48], [-7.13, 7.68, 23.76], [-5.23, 6.8, 23.51], [-8.47, 6.06, 23.78], [-6.48, 5.34, 24.3], [-6.65, 3.07, 24.12], [-3.45, 7.51, 24.32], [-8.58, 4.09, 24.56], [-8.39, 9.75, 24.99], [-2.35, 2.14, 6.77], [-2.09, 7.81, 7.22], [-0.62, 4.48, 7.32], [-0.6, 2.25, 7.67], [2.46, 6.66, 7.72], [-2.24, 5.87, 7.94], [1.16, 5.16, 8.23], [-3.62, 4.29, 7.88], [-3.71, 2.24, 8.2], [-0.28, 6.61, 8.73], [1.01, 3.19, 8.93], [-1.79, 2.4, 9.26], [-2.48, 6.13, 9.9], [1.46, 5.44, 10.29], [-3.96, 2.02, 10.5], [-0.53, 6.36, 10.83], [-0.71, 4.32, 10.98], [1.23, 3.39, 11.07], [-2.02, 2.76, 11.26], [-0.07, 1.84, 11.37], [2.94, 6.34, 11.53], [-3.51, 4.17, 11.83], [0.97, 7.25, 12.04], [-1.82, 6.46, 12.41], [1.02, 3.81, 13.08], [-1.77, 3.02, 13.45], [2.71, 6.12, 13.66], [-3.75, 3.93, 13.97], [-3.94, 1.91, 14.11], [-2.0, 1.02, 14.23], [-2.02, 6.86, 14.4], [-0.08, 5.97, 14.52], [-0.28, 3.94, 14.66], [-0.03, 1.76, 14.97], [-2.25, 4.85, 15.18], [1.66, 4.06, 15.55], [-2.2, 1.42, 16.22], [-1.77, 7.13, 16.59], [-0.51, 3.72, 16.8], [-0.26, 1.54, 17.11], [2.76, 6.02, 17.25], [-2.0, 5.13, 17.37], [1.47, 4.46, 17.54], [-3.3, 3.57, 17.66], [-3.49, 1.55, 17.8], [-0.03, 5.87, 18.11], [-5.47, 2.46, 18.32], [-1.55, 1.66, 18.69], [-2.2, 5.53, 19.36], [1.73, 4.74, 19.76], [-0.52, 7.83, 19.94], [-0.26, 5.66, 20.26], [-0.46, 3.64, 20.34], [-5.23, 2.74, 20.5], [-1.76, 2.11, 20.67], [0.19, 1.19, 20.79], [-3.45, 5.65, 20.94], [-3.3, 3.48, 21.24], [1.26, 6.58, 21.46], [-1.54, 5.79, 21.89], [1.19, 3.16, 22.55], [-1.47, 2.42, 22.76], [-3.76, 5.4, 23.04], [-3.51, 3.33, 23.43], [-0.47, 7.79, 23.48], [1.42, 6.94, 23.51], [-1.78, 6.22, 23.97], [0.21, 5.44, 24.15], [-0.07, 3.36, 24.17], [-0.88, 1.51, 25.01], [-1.99, 4.23, 24.57], [-4.81, 3.38, 24.97], [-12.53, 8.64, 6.77], [-15.49, 7.81, 7.22], [-10.8, 10.99, 7.32], [-10.79, 8.76, 7.67], [-10.94, 6.66, 7.72], [-12.43, 12.38, 7.94], [-12.25, 5.16, 8.23], [-13.81, 10.79, 7.88], [-13.9, 8.75, 8.2], [-13.69, 6.61, 8.73], [-9.18, 9.7, 8.93], [-11.97, 8.91, 9.26], [-15.88, 6.13, 9.9], [-11.95, 5.44, 10.29], [-14.15, 8.53, 10.5], [-13.93, 6.36, 10.83], [-10.89, 10.83, 10.98], [-8.96, 9.9, 11.07], [-12.2, 9.27, 11.26], [-10.26, 8.35, 11.37], [-10.46, 6.34, 11.53], [-13.7, 10.67, 11.83], [-12.44, 7.25, 12.04], [-15.22, 6.46, 12.41], [-9.17, 10.32, 13.08], [-11.96, 9.53, 13.45], [-10.69, 6.12, 13.66], [-13.93, 10.44, 13.97], [-14.13, 8.41, 14.11], [-12.19, 7.53, 14.23], [-15.42, 6.86, 14.4], [-13.48, 5.97, 14.52], [-10.46, 10.45, 14.66], [-10.21, 8.26, 14.97], [-12.44, 11.36, 15.18], [-8.52, 10.57, 15.55], [-12.38, 7.92, 16.22], [-15.17, 7.13, 16.59], [-10.69, 10.23, 16.8], [-10.45, 8.04, 17.11], [-10.64, 6.02, 17.25], [-12.19, 11.63, 17.37], [-8.72, 10.96, 17.54], [-13.48, 10.08, 17.66], [-13.68, 8.05, 17.8], [-13.43, 5.87, 18.11], [-15.65, 8.96, 18.32], [-11.74, 8.17, 18.69], [-12.38, 12.03, 19.36], [-11.69, 4.71, 19.72], [-13.91, 7.84, 19.96], [-13.68, 5.63, 20.27], [-10.65, 10.1, 20.41], [-15.41, 9.26, 20.52], [-11.95, 8.53, 20.7], [-10.0, 7.65, 20.78], [-13.61, 12.18, 20.99], [-13.46, 9.97, 21.36], [-12.16, 6.51, 21.47], [-11.73, 12.26, 21.86], [-8.89, 9.6, 22.46], [-11.68, 8.7, 22.86], [-13.85, 12.13, 23.24], [-13.75, 9.64, 23.46], [-13.87, 7.67, 23.65], [-11.86, 6.78, 23.73], [-15.06, 6.03, 24.02], [-13.2, 5.2, 23.97], [-10.15, 9.66, 23.97], [-9.81, 7.53, 24.37], [-12.18, 10.47, 24.61], [-15.07, 9.89, 25.02], [-10.82, 4.82, 43.63], [-9.72, 11.03, 42.59], [-8.41, 3.61, 42.86], [-11.9, 11.94, 42.85], [-14.92, 7.7, 42.8], [-9.75, 4.47, 42.49], [-12.72, 6.84, 42.33], [-10.83, 8.81, 42.09], [-7.47, 10.13, 41.41], [-9.12, 5.72, 41.56], [-12.0, 7.94, 41.34], [-6.76, 4.81, 41.31], [-6.41, 7.34, 41.16], [-13.38, 8.81, 40.97], [-8.82, 8.11, 40.77], [-11.3, 7.28, 40.03], [-9.72, 10.58, 40.18], [-10.38, 4.91, 39.34], [-11.91, 11.95, 39.32], [-8.1, 4.05, 39.24], [-5.11, 8.17, 39.24], [-10.53, 11.16, 38.92], [-7.48, 9.06, 38.79], [-9.05, 7.03, 38.59], [-12.67, 5.53, 38.05], [-11.05, 10.0, 37.85], [-8.02, 7.95, 37.72], [-13.38, 10.93, 37.44], [-13.62, 8.49, 37.45], [-6.64, 7.14, 37.34], [-11.33, 7.62, 37.29], [-8.79, 8.51, 36.42], [-10.4, 5.25, 36.65], [-9.72, 10.87, 35.78], [-8.24, 3.89, 35.73], [-12.01, 11.75, 35.62], [-14.99, 7.68, 35.63], [-9.63, 4.69, 35.35], [-12.67, 6.74, 35.23], [-11.07, 8.78, 35.03], [-7.46, 10.3, 34.47], [-9.08, 5.83, 34.27], [-12.11, 7.87, 34.14], [-6.76, 4.89, 33.87], [-6.52, 7.33, 33.87], [-13.49, 8.68, 33.76], [-8.8, 8.2, 33.71], [-11.33, 7.31, 32.85], [-9.73, 10.57, 33.08], [-10.41, 4.95, 32.21], [-11.89, 11.93, 32.16], [-8.12, 4.07, 32.05], [-5.15, 8.14, 32.06], [-10.5, 11.13, 31.78], [-7.47, 9.08, 31.65], [-9.07, 7.05, 31.45], [-12.64, 5.49, 30.91], [-11.03, 9.99, 30.7], [-8.02, 7.95, 30.58], [-13.44, 10.86, 30.19], [-13.64, 8.46, 30.27], [-6.65, 7.15, 30.17], [-11.32, 7.62, 30.17], [-8.84, 8.55, 29.34], [-10.3, 5.41, 29.53], [-9.66, 10.89, 28.73], [-8.21, 3.9, 28.61], [-12.02, 11.67, 28.47], [-14.97, 7.61, 28.22], [-9.58, 4.76, 28.22], [-12.59, 6.74, 28.19], [-10.8, 8.66, 27.6], [-7.49, 10.26, 27.61], [-8.92, 5.84, 27.17], [-12.11, 7.85, 27.06], [-6.62, 4.91, 26.79], [-6.38, 7.2, 26.69], [-13.36, 8.87, 27.08], [-8.46, 8.18, 26.79], [-11.98, 7.1, 25.67], [-0.77, 4.82, 43.63], [-2.89, 4.53, 42.59], [1.64, 3.61, 42.86], [-5.07, 5.44, 42.85], [-4.87, 7.7, 42.8], [0.3, 4.47, 42.49], [-2.66, 6.84, 42.33], [-4.0, 2.31, 42.09], [-0.64, 3.62, 41.41], [0.93, 5.72, 41.56], [-1.95, 7.94, 41.34], [-13.6, 11.31, 41.31], [-16.46, 7.34, 41.16], [-3.32, 8.81, 40.97], [-1.98, 1.6, 40.77], [-1.25, 7.28, 40.03], [-2.89, 4.07, 40.18], [-0.33, 4.91, 39.34], [-5.07, 5.45, 39.32], [1.95, 4.05, 39.24], [-15.17, 8.17, 39.24], [-3.7, 4.65, 38.92], [-0.64, 2.55, 38.79], [1.0, 7.03, 38.59], [-2.62, 5.53, 38.05], [-4.22, 3.49, 37.85], [-1.19, 1.44, 37.72], [-6.54, 4.42, 37.44], [-3.57, 8.49, 37.45], [0.2, 0.64, 37.34], [-1.28, 7.62, 37.29], [-1.96, 2.0, 36.42], [-0.35, 5.25, 36.65], [-2.89, 4.36, 35.78], [1.81, 3.89, 35.73], [-5.18, 5.24, 35.62], [-4.93, 7.68, 35.63], [0.42, 4.69, 35.35], [-2.61, 6.74, 35.23], [-4.23, 2.27, 35.03], [-0.62, 3.79, 34.47], [0.97, 5.83, 34.27], [-2.06, 7.87, 34.14], [-13.59, 11.4, 33.87], [0.32, 0.82, 33.87], [-3.44, 8.68, 33.76], [-1.97, 1.7, 33.71], [-1.28, 7.31, 32.85], [-2.89, 4.07, 33.08], [-0.36, 4.95, 32.21], [-5.05, 5.42, 32.16], [1.93, 4.07, 32.05], [-15.2, 8.14, 32.06], [-3.67, 4.62, 31.78], [-0.64, 2.57, 31.65], [0.98, 7.05, 31.45], [-2.63, 5.56, 30.93], [-4.18, 3.51, 30.69], [-1.18, 1.43, 30.56], [-6.56, 4.47, 30.29], [-3.55, 8.57, 30.35], [0.17, 0.63, 30.11], [-1.34, 7.68, 30.18], [-2.04, 2.02, 29.32], [-0.48, 5.3, 29.41], [-2.85, 4.52, 28.7], [1.58, 3.64, 28.65], [-5.12, 5.29, 28.49], [-4.97, 7.87, 28.34], [0.33, 4.6, 28.17], [-2.74, 6.93, 28.11], [-4.27, 2.37, 27.83], [-0.8, 3.74, 27.35], [1.16, 5.77, 27.32], [-2.15, 7.98, 26.96], [-13.62, 11.12, 26.6], [-15.56, 6.47, 25.9], [-3.46, 8.9, 26.56], [-2.2, 1.53, 26.92], [-1.31, 7.08, 25.92]], "relaxed_positions_A": [[-5.83, 8.64, 6.77], [-8.79, 7.81, 7.22], [-7.32, 4.48, 7.32], [-4.09, 8.76, 7.67], [-4.24, 6.66, 7.72], [-8.94, 5.87, 7.94], [-5.54, 5.16, 8.23], [-10.32, 4.29, 7.88], [-7.2, 8.75, 8.2], [-6.99, 6.61, 8.73], [-5.69, 3.19, 8.93], [-5.27, 8.91, 9.26], [-9.18, 6.13, 9.9], [-5.25, 5.44, 10.29], [-7.45, 8.53, 10.5], [-7.23, 6.36, 10.83], [-7.41, 4.32, 10.98], [-5.47, 3.39, 11.07], [-5.5, 9.27, 11.26], [-3.56, 8.35, 11.37], [-3.76, 6.34, 11.53], [-10.21, 4.17, 11.83], [-5.73, 7.25, 12.04], [-8.52, 6.46, 12.41], [-5.68, 3.81, 13.08], [-5.26, 9.53, 13.45], [-3.99, 6.12, 13.66], [-7.23, 10.44, 13.97], [-7.42, 8.41, 14.11], [-5.49, 7.53, 14.23], [-8.72, 6.86, 14.4], [-6.78, 5.97, 14.52], [-6.98, 3.94, 14.66], [-3.51, 8.26, 14.97], [-8.95, 4.85, 15.18], [-5.04, 4.06, 15.55], [-5.68, 7.92, 16.22], [-8.47, 7.13, 16.59], [-7.21, 3.72, 16.8], [-3.75, 8.04, 17.11], [-3.94, 6.02, 17.25], [-8.7, 5.13, 17.37], [-5.23, 4.46, 17.54], [-6.78, 10.08, 17.66], [-6.98, 8.05, 17.8], [-6.73, 5.87, 18.11], [-8.95, 8.96, 18.32], [-5.04, 8.17, 18.69], [-8.9, 5.53, 19.36], [-5.0, 4.76, 19.73], [-7.21, 7.82, 19.94], [-6.96, 5.63, 20.21], [-7.18, 3.62, 20.33], [-8.71, 9.22, 20.47], [-5.25, 8.59, 20.68], [-3.31, 7.69, 20.82], [-10.22, 5.62, 20.94], [-6.75, 9.97, 21.26], [-5.49, 6.54, 21.48], [-8.23, 5.77, 21.85], [-5.52, 3.22, 22.48], [-5.05, 8.8, 22.82], [-10.43, 5.36, 23.09], [-6.97, 9.73, 23.48], [-7.14, 7.68, 23.71], [-5.23, 6.8, 23.51], [-8.47, 6.07, 23.78], [-6.48, 5.34, 24.29], [-6.66, 3.08, 24.11], [-3.46, 7.51, 24.3], [-8.58, 4.09, 24.55], [-8.38, 9.75, 24.97], [-2.35, 2.14, 6.77], [-2.09, 7.81, 7.22], [-0.62, 4.48, 7.32], [-0.6, 2.25, 7.67], [2.46, 6.66, 7.72], [-2.24, 5.87, 7.94], [1.16, 5.16, 8.23], [-3.62, 4.29, 7.88], [-3.71, 2.24, 8.2], [-0.28, 6.61, 8.73], [1.01, 3.19, 8.93], [-1.79, 2.4, 9.26], [-2.48, 6.13, 9.9], [1.46, 5.44, 10.29], [-3.96, 2.02, 10.5], [-0.53, 6.36, 10.83], [-0.71, 4.32, 10.98], [1.23, 3.39, 11.07], [-2.02, 2.76, 11.26], [-0.07, 1.84, 11.37], [2.94, 6.34, 11.53], [-3.51, 4.17, 11.83], [0.97, 7.25, 12.04], [-1.82, 6.46, 12.41], [1.02, 3.81, 13.08], [-1.77, 3.02, 13.45], [2.71, 6.12, 13.66], [-3.75, 3.93, 13.97], [-3.94, 1.91, 14.11], [-2.0, 1.02, 14.23], [-2.02, 6.86, 14.4], [-0.08, 5.97, 14.52], [-0.28, 3.94, 14.66], [-0.03, 1.76, 14.97], [-2.25, 4.85, 15.18], [1.66, 4.06, 15.55], [-2.2, 1.42, 16.22], [-1.77, 7.13, 16.59], [-0.51, 3.72, 16.8], [-0.26, 1.54, 17.11], [2.76, 6.02, 17.25], [-2.0, 5.13, 17.37], [1.47, 4.46, 17.54], [-3.3, 3.57, 17.66], [-3.49, 1.55, 17.8], [-0.03, 5.87, 18.11], [-5.47, 2.46, 18.32], [-1.55, 1.66, 18.69], [-2.2, 5.53, 19.36], [1.74, 4.75, 19.76], [-0.52, 7.83, 19.94], [-0.26, 5.66, 20.26], [-0.46, 3.64, 20.33], [-5.23, 2.74, 20.5], [-1.76, 2.11, 20.67], [0.2, 1.19, 20.79], [-3.45, 5.65, 20.94], [-3.3, 3.48, 21.23], [1.26, 6.58, 21.45], [-1.53, 5.79, 21.88], [1.19, 3.18, 22.54], [-1.46, 2.43, 22.74], [-3.76, 5.41, 23.03], [-3.51, 3.34, 23.43], [-0.47, 7.8, 23.44], [1.42, 6.94, 23.5], [-1.78, 6.24, 23.97], [0.21, 5.45, 24.14], [-0.07, 3.38, 24.17], [-0.89, 1.53, 25.0], [-1.99, 4.24, 24.56], [-4.81, 3.4, 24.96], [-12.53, 8.64, 6.77], [-15.49, 7.81, 7.22], [-10.8, 10.99, 7.32], [-10.79, 8.76, 7.67], [-10.94, 6.66, 7.72], [-12.43, 12.38, 7.94], [-12.25, 5.16, 8.23], [-13.81, 10.79, 7.88], [-13.9, 8.75, 8.2], [-13.69, 6.61, 8.73], [-9.18, 9.7, 8.93], [-11.97, 8.91, 9.26], [-15.88, 6.13, 9.9], [-11.95, 5.44, 10.29], [-14.15, 8.53, 10.5], [-13.93, 6.36, 10.83], [-10.89, 10.83, 10.98], [-8.96, 9.9, 11.07], [-12.2, 9.27, 11.26], [-10.26, 8.35, 11.37], [-10.46, 6.34, 11.53], [-13.7, 10.67, 11.83], [-12.44, 7.25, 12.04], [-15.22, 6.46, 12.41], [-9.17, 10.32, 13.08], [-11.96, 9.53, 13.45], [-10.69, 6.12, 13.66], [-13.93, 10.44, 13.97], [-14.13, 8.41, 14.11], [-12.19, 7.53, 14.23], [-15.42, 6.86, 14.4], [-13.48, 5.97, 14.52], [-10.46, 10.45, 14.66], [-10.21, 8.26, 14.97], [-12.44, 11.36, 15.18], [-8.52, 10.57, 15.55], [-12.38, 7.92, 16.22], [-15.17, 7.13, 16.59], [-10.69, 10.23, 16.8], [-10.45, 8.04, 17.11], [-10.64, 6.02, 17.25], [-12.19, 11.63, 17.37], [-8.72, 10.96, 17.54], [-13.48, 10.08, 17.66], [-13.68, 8.05, 17.8], [-13.43, 5.87, 18.11], [-15.65, 8.96, 18.32], [-11.74, 8.17, 18.69], [-12.38, 12.03, 19.36], [-11.69, 4.72, 19.72], [-13.91, 7.84, 19.96], [-13.68, 5.63, 20.27], [-10.65, 10.1, 20.39], [-15.41, 9.26, 20.52], [-11.95, 8.54, 20.7], [-9.99, 7.65, 20.79], [-13.61, 12.19, 20.99], [-13.46, 9.97, 21.35], [-12.16, 6.51, 21.46], [-11.72, 12.25, 21.85], [-8.91, 9.64, 22.45], [-11.68, 8.71, 22.85], [-13.84, 12.15, 23.24], [-13.76, 9.65, 23.46], [-13.87, 7.67, 23.63], [-11.85, 6.79, 23.72], [-15.06, 6.04, 24.02], [-13.19, 5.21, 23.98], [-10.15, 9.66, 23.98], [-9.8, 7.54, 24.35], [-12.18, 10.49, 24.6], [-15.08, 9.91, 25.0], [-10.81, 4.82, 43.64], [-9.72, 11.03, 42.6], [-8.41, 3.61, 42.88], [-11.9, 11.94, 42.87], [-14.92, 7.7, 42.82], [-9.75, 4.47, 42.51], [-12.71, 6.84, 42.35], [-10.82, 8.81, 42.1], [-7.47, 10.13, 41.43], [-9.11, 5.72, 41.57], [-12.0, 7.94, 41.36], [-6.76, 4.81, 41.32], [-6.41, 7.34, 41.17], [-13.37, 8.81, 40.99], [-8.81, 8.11, 40.78], [-11.29, 7.28, 40.04], [-9.72, 10.58, 40.19], [-10.37, 4.91, 39.35], [-11.9, 11.95, 39.34], [-8.1, 4.05, 39.26], [-5.11, 8.17, 39.25], [-10.53, 11.16, 38.93], [-7.47, 9.06, 38.81], [-9.05, 7.03, 38.6], [-12.67, 5.53, 38.07], [-11.05, 10.0, 37.86], [-8.01, 7.95, 37.73], [-13.37, 10.93, 37.46], [-13.62, 8.49, 37.47], [-6.63, 7.14, 37.36], [-11.33, 7.62, 37.31], [-8.79, 8.51, 36.43], [-10.4, 5.25, 36.67], [-9.72, 10.87, 35.8], [-8.24, 3.89, 35.75], [-12.01, 11.75, 35.63], [-14.98, 7.68, 35.64], [-9.62, 4.69, 35.37], [-12.66, 6.74, 35.24], [-11.06, 8.78, 35.05], [-7.45, 10.3, 34.49], [-9.07, 5.83, 34.29], [-12.11, 7.87, 34.16], [-6.75, 4.89, 33.88], [-6.51, 7.33, 33.89], [-13.49, 8.68, 33.78], [-8.8, 8.2, 33.73], [-11.33, 7.31, 32.87], [-9.72, 10.57, 33.09], [-10.4, 4.95, 32.22], [-11.88, 11.93, 32.17], [-8.12, 4.07, 32.06], [-5.14, 8.14, 32.07], [-10.5, 11.13, 31.8], [-7.47, 9.08, 31.67], [-9.07, 7.05, 31.46], [-12.64, 5.5, 30.92], [-11.03, 9.99, 30.71], [-8.02, 7.94, 30.59], [-13.42, 10.87, 30.21], [-13.63, 8.46, 30.29], [-6.64, 7.15, 30.16], [-11.32, 7.62, 30.21], [-8.84, 8.54, 29.35], [-10.3, 5.4, 29.54], [-9.64, 10.9, 28.76], [-8.2, 3.91, 28.61], [-12.01, 11.68, 28.47], [-14.95, 7.61, 28.25], [-9.58, 4.76, 28.22], [-12.56, 6.75, 28.19], [-10.78, 8.69, 27.56], [-7.47, 10.25, 27.61], [-8.92, 5.84, 27.16], [-12.09, 7.86, 27.06], [-6.61, 4.91, 26.79], [-6.37, 7.2, 26.67], [-13.35, 8.88, 27.07], [-8.45, 8.18, 26.8], [-11.97, 7.12, 25.66], [-0.76, 4.82, 43.64], [-2.88, 4.53, 42.6], [1.65, 3.61, 42.88], [-5.06, 5.44, 42.87], [-4.86, 7.7, 42.82], [0.31, 4.47, 42.51], [-2.66, 6.84, 42.35], [-3.99, 2.3, 42.1], [-0.63, 3.62, 41.43], [0.94, 5.72, 41.57], [-1.94, 7.94, 41.36], [-13.59, 11.31, 41.32], [-16.46, 7.34, 41.17], [-3.32, 8.81, 40.99], [-1.98, 1.6, 40.78], [-1.24, 7.28, 40.04], [-2.88, 4.07, 40.19], [-0.32, 4.91, 39.35], [-5.07, 5.44, 39.34], [1.96, 4.05, 39.26], [-15.16, 8.17, 39.25], [-3.69, 4.65, 38.93], [-0.64, 2.55, 38.81], [1.0, 7.03, 38.6], [-2.62, 5.53, 38.07], [-4.21, 3.49, 37.86], [-1.18, 1.44, 37.73], [-6.53, 4.42, 37.46], [-3.56, 8.49, 37.47], [0.2, 0.64, 37.36], [-1.28, 7.62, 37.31], [-1.95, 2.0, 36.43], [-0.35, 5.25, 36.67], [-2.88, 4.36, 35.8], [1.81, 3.89, 35.75], [-5.17, 5.24, 35.63], [-4.93, 7.68, 35.64], [0.43, 4.69, 35.37], [-2.61, 6.74, 35.24], [-4.23, 2.27, 35.05], [-0.62, 3.79, 34.49], [0.98, 5.83, 34.29], [-2.06, 7.87, 34.16], [-13.59, 11.4, 33.88], [0.32, 0.82, 33.89], [-3.44, 8.68, 33.78], [-1.96, 1.7, 33.73], [-1.27, 7.31, 32.87], [-2.89, 4.06, 33.09], [-0.35, 4.95, 32.22], [-5.05, 5.42, 32.17], [1.93, 4.07, 32.06], [-15.2, 8.14, 32.07], [-3.66, 4.62, 31.8], [-0.63, 2.57, 31.67], [0.99, 7.05, 31.46], [-2.62, 5.56, 30.94], [-4.18, 3.51, 30.7], [-1.18, 1.44, 30.58], [-6.55, 4.47, 30.31], [-3.55, 8.57, 30.35], [0.17, 0.64, 30.11], [-1.34, 7.68, 30.2], [-2.04, 2.03, 29.33], [-0.47, 5.31, 29.41], [-2.84, 4.52, 28.73], [1.6, 3.66, 28.65], [-5.11, 5.31, 28.49], [-4.96, 7.87, 28.34], [0.34, 4.61, 28.17], [-2.73, 6.94, 28.11], [-4.26, 2.39, 27.82], [-0.78, 3.73, 27.34], [1.17, 5.77, 27.3], [-2.14, 7.99, 26.96], [-13.61, 11.13, 26.61], [-15.56, 6.48, 25.89], [-3.45, 8.9, 26.54], [-2.18, 1.54, 26.94], [-1.3, 7.11, 25.89]], "largest_force_eV_per_A": 0.065}, "notes_on_the_results": {"warnings": ["The joined cell has rearranged, moving an atom of O in HfO₂ by 1.4 Å and an atom of O in La₂SiO₅ by 1.6 Å, and another search could end elsewhere."]}, "run_times": ["structure search with the learned potential PET-MAD and D3 (376 atoms): 1,598 s on 16 vCPUs (AMD EPYC).", "r²SCAN+rVV10 potentials and edges of a bulk crystal in our DFT code, 2 runs (12 to 32 atoms): 13 to 19 s each on 16 vCPUs (AMD EPYC, Intel Xeon).", "HSE06 band edges of a bulk crystal in our DFT code (12 atoms): 9 s on 16 vCPUs (AMD EPYC).", "HSE06 band edges of a bulk crystal in our DFT code (32 atoms): 12 s on 60 vCPUs (AMD EPYC).", "r²SCAN+rVV10 relaxation of a slab in our DFT code (376 atoms): 776 s on 60 vCPUs (AMD EPYC).", "r²SCAN+rVV10 single point of a slab in our DFT code (376 atoms): 527 s on 60 vCPUs (AMD EPYC).", "r²SCAN+rVV10 relaxation of a slab in our DFT code, 2 runs (160 to 216 atoms): 308 to 387 s each on 16 vCPUs (Intel Xeon).", "r²SCAN+rVV10 single point of a slab in our DFT code, 2 runs (160 to 216 atoms): 184 to 754 s each on 16 vCPUs (Intel Xeon).", "r²SCAN+rVV10 relaxation of a slab in our DFT code, with no result as it stopped with an error, 2 runs: 517 to 557 s each on 16 vCPUs (Intel Xeon)."]}